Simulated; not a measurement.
{"formula": "Cs2LiScSb2", "space_group": "Ibam", "property": "band gap", "method": {"name": "HSE06, without phonons or spin–orbit coupling, but for the values that name the coupling", "program": "dft", "known_error": "In our tests on 150 semiconductors to which it gave 1 to 4 eV, HSE06 missed the measured gap by 0.3 eV on average, and was up to about 1 eV too narrow in ionic ones."}, "notes": ["HSE06's band edges were sought on its k-mesh, at points where the ground state's bands lie at or near their edges, and where its own levels pointed to a narrower gap. So a place that symmetry doesn't fix is usually taken from those bands, and is only rough.", "The change that spin–orbit coupling makes to the gap is from HSE06 made self-consistent with it.", "Coordinates of k are in the reciprocal axes of the conventional cell."], "values": {"band_gap_eV": 1.54, "gap_type": "indirect", "valence_top_at": "near k = (0.5, 0, 0)", "conduction_bottom_at": "Γ", "least_direct_gap_eV": 1.61, "least_direct_gap_at": "near k = (0.5, 0, 0)", "band_gap_with_spin_orbit_eV": 1.52, "least_direct_gap_with_spin_orbit_eV": 1.59}, "structure": {"cell": {"a": 7.145, "b": 17.103, "c": 7.164}, "sites": [["Cs", "8j", 0.2228, 0.1791, 0], ["Li", "4a", 0, 0, 0.25], ["Sc", "4b", 0.5, 0, 0.25], ["Sb", "8j", 0.2362, 0.414, 0]], "relaxed_in": "r²SCAN+rVV10", "starting_structure": "a guess, made by putting other elements into another crystal's structure, and relaxing or resizing it with learned potentials"}, "ground_state": {"method": "r²SCAN+rVV10", "program": "dft", "energy_above_hull_meV_per_atom": 0, "band_gap_eV": 1.2, "band_gap_with_spin_orbit_eV": 1.18, "magnetic_order": "none"}, "run_times": {"this_property": ["HSE06 single point with band energies, 2 runs (12 atoms): 7 s (9 k-points, bands at 1 k-point) and 24 s (32 k-points, bands at 4 k-points) on 16 vCPUs (AMD EPYC).", "HSE06+SOC single point with band energies (12 atoms, 9 k-points, bands at 1 k-point): 44 s on 16 vCPUs (AMD EPYC).", "Together these used 20 vCPU-minutes."]}}